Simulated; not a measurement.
{"series": "Interstitials at the 1/2⟨110⟩ edge dislocation in Au", "what_changes": "the defect", "about": "These values are gathered from the members' own records, and the series may have further members that aren't given here. A pair of members is compared in the methods that have both. The methods disagree on it if two put it in opposite orders, each by more than any stated margin, and it's otherwise too close to tell if one is within that margin. Signs are counted likewise. A percentage is null where the mean size is within the margin. Agreement between methods doesn't show that they're right.", "quantities": [{"quantity": "the binding energy at the best place found, in eV (positive for attraction)", "methods_and_checks": ["Plane-wave PAW DFT, on periodic arrays of dislocations 1 to 4 nm apart. PBEsol relaxed the structures, or RPBE those of Fe, Co and Ni, and the other methods are single points. This kind of calculation narrowly missed its check against measurements. r²SCAN gave 9 of 13 bindings within a factor of 1.5 (median error 18%), while H in Al, N in Fe, O in Ta and Ag in Al were 36 to 70% too weak. Differences between like cases had 13 of 16 signs right, but a median error of 53%, where 50% was allowed. That covers only the hosts Al, Fe, Ni, Cu, Ag, Ta and W."], "members": [{"member": "H", "PBEsol": 0.2, "r²SCAN": 0.16, "RPBE": 0.14}, {"member": "He"}, {"member": "B", "note": "Its record lists doubts.", "PBEsol": 0.5}, {"member": "C"}, {"member": "N", "r²SCAN": 0.5}, {"member": "O"}, {"member": "F", "r²SCAN": 0.9}, {"member": "S"}, {"member": "Cl"}, {"member": "Au", "note": "Its record lists doubts."}]}]}